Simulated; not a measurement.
{"material": "P2₁/c Pt₅Se₄(001) on I4/m CsAgO(101)", "family": "metals on semiconductors and insulators", "design": {"substrate": "CsAgO", "film": "Pt5Se4", "fit": 1}, "method": "One abrupt interface between two stoichiometric slabs in vacuum, at 0 K, with the film strained to the substrate. Indices are on the axes of each space group's standard setting. Each crystal was relaxed beforehand in r²SCAN+rVV10 in VASP. The learned potential PET-MAD ranked its faces and endings, and with D3 chose the arrangement, and but for magnetic metals and some other magnets set the film's thinning and inner displacements and each slab's far face, which DFT holds as they are. r²SCAN+rVV10 in our DFT code (PAW, 480 eV, dipole correction) relaxed up to 6 Å on each side of the interface, and the same atoms of each slab alone, for up to three pairs of endings. The values are those of the pair with the highest work of separation less the cost of its two cuts, which is the potential's less what the bare slabs gain in DFT. Band edges are those of the unstrained bulk crystals in HSE06, plus any spin–orbit shift from r²SCAN in VASP, lined up by the atoms' potentials in each slab's middle, and followed to the interface along any field there.", "check_against_measurements": {"summary": "The barriers were compared with published measurements on 249 pairs, whatever face was measured and with a pair's two barriers related by its measured gap, and were 0.45 eV off for electrons and 0.53 for holes (root mean square), with the largest misses on wide gaps. Their differences between two substrates under one metal beat predicting none, though for electrons only narrowly without the gaps of over 5 eV, but those between two metals on one substrate didn't: they were 0.44 eV off against 0.38, though 70% of those measured at 0.2 eV or more had the right sign. The works were compared with those of 62 pairs, mostly from liquid drops on ceramics or glass and then raised by 28% (the median by which the solid metals' calculated surface energies exceed their liquids' measured surface tensions), and were 0.76 J/m² too high on average, most of all on nitrides, SiC and diamond, and their differences were worse than predicting none (1.04 against 0.54 J/m²). The dipole is unchecked. Where two metals' barriers were calculated to differ by 0.65 eV or more, the measured difference was typically a third of that, so a ranking of metals is the calculation's, and may not hold in real contacts. The 25 electron barriers that were calculated at 0.6 eV or less, with 1.5 eV or more for holes, were 0.5 eV too low on average. About a fifth of the library was added after this comparison: most of its magnets, ordered alloys and semimetals, every crystal of over 24 atoms, and those with Pr, Nd or a noble gas. Eleven electron barriers with those metals, seven of them Cr's, were then 0.77 eV off, or 0.43 without Cr on BN, which was 2.2 eV too low. Three more were stopped unfinished.", "properties": {"electron barrier": {"bar": "missed, with an error in a change of substrate of 0.63 eV, against a bar of 0.40 and 1.31 for predicting no change", "least_change_taken_as_resolved": "0.65 eV"}, "hole barrier": {"bar": "missed, with an error in a change of substrate of 0.80 eV, against a bar of 0.40 and 1.71 for predicting no change", "least_change_taken_as_resolved": "0.8 eV"}}, "failed": {"a barrier's change between two metals on one substrate": "an error of 0.44 eV, against a bar of 0.40 and 0.38 for predicting no change", "work of separation": "an error in a change of 1.04 J/m², against a bar of 0.45 and 0.54 for predicting no change"}}, "known_limit": "Against measurements of liquid metals on crystals with a gap, this method's works of separation did worse than predicting no change. They are those of ideal, clean faces, and can be many times the measured ones, above all on diamond, SiC and nitrides. Our DFT code often warns that a k-mesh, which is shifted off Γ, lacks the crystal's symmetry. For 107 bulk crystals with that warning, the HSE06 gaps were within 0.1 eV of VASP's. Its effect on the slabs is untested.", "warnings": ["Nothing tests how far the two crystals would react in time, or whether this interface could be grown. Other faces, endings or oxygen contents can give very different values."], "caution": "Some of these results are doubtful; see the notes after them.", "substrate": {"formula": "CsAgO", "space_group": "I4/m", "lattice_lengths_A": [10.12, 10.12, 6.149], "face": "(101)", "cells_in_the_ending": 1, "outer_planes_before_relaxing": "Cs, O at 1.1 Å, CsAg₂ at 1.8 Å, O₂ at 2.6 Å (the cut goes through a plane of Cs₂, and leaves it partly filled, with Cs)", "on_the_relaxed_bare_face": "each element's outermost atom lies at a depth of 0.0 Å for Cs, 1.1 Å for O and 1.7 Å for Ag", "hse06_gap_eV": 2.73, "r2scan_rvv10_gap_without_spin_orbit_coupling_eV": 1.8, "spin_orbit_coupling_included": true, "bare_ionisation_energy_eV": 3.46, "bare_electron_affinity_eV": 0.72}, "film": {"formula": "Pt5Se4", "space_group": "P2_1/c", "lattice_lengths_A": [6.603, 4.636, 11.174], "face": "(001)", "cells_in_the_ending": 1, "outer_planes_before_relaxing": "Pt, Se₂ at 0.3 Å, Pt₃ at 1.9 Å", "on_the_relaxed_bare_face": "each element's outermost atom lies at a depth of 0.0 Å for Se and 0.0 Å for Pt", "note": "The lattice lengths are the unstrained crystal's, and the bare levels the strained film's.", "bare_work_function_eV": 5.27}, "fit": "4 cells of Pt₅Se₄(001) on 2 of CsAgO(101), with [1-10] along [1-1-1], in 119.8 Å² and 204 atoms; the film is strained by +1.4% and −3.5% in the plane and +1.2% along its normal", "values": {"electron_barrier_eV": 1.79, "hole_barrier_eV": 0.94, "work_of_separation_J_per_m2": 0.49, "shortest_distance_across_A": 2.06, "interface_dipole_eV": 2.75}, "standard_errors": {}, "definitions": {"electron_barrier_eV": "The substrate's conduction edge less the Fermi level.", "hole_barrier_eV": "The Fermi level less the substrate's valence edge.", "work_of_separation_J_per_m2": "The energy to part the interface into two relaxed slabs, with the film still strained.", "shortest_distance_across_A": "The shortest distance between an atom of the substrate and one of the film.", "interface_dipole_eV": "How far joining raises the film's levels against the substrate's, from where a common vacuum level puts them."}, "search": ["the learned potential PET-MAD, with D3's dispersion, relaxed 32 placings of 2 pairs of endings, and has a work of separation of 0.58 J/m² for this one", "CsAgO ends, before relaxing and in one cell of its face, in Cs, O at 1.1 Å, CsAg₂ at 1.8 Å, O₂ at 2.6 Å (the cut goes through a plane of Cs₂, and leaves it partly filled, with Cs)", "Pt₅Se₄ ends, before relaxing and in one cell of its face, in Pt, Se₂ at 0.3 Å, Pt₃ at 1.9 Å"], "other_endings": ["in the same DFT with CsAgO ending in another arrangement of the same planes, which ranks 0.06 J/m² behind: electron barrier 1.90 eV, hole barrier 0.84 eV, dipole +2.65 eV and work of separation 0.43 J/m², with a bare ionisation energy of 3.46 eV for CsAgO and Pt–O nearest across (its joined cell's furthest atom, of O, moved 0.93 Å)"], "bonding": "shortest distance across 2.06 Å (Pt–O, the film's atom first); contacts within 1.17 times their covalent radii and 0.7 Å of both atoms' shortest: Pt–O 0.8 per nm² at 2.06 Å, Se–Ag 1.7 per nm² at 2.54–3.01 Å, Pt–Ag 0.8 per nm² at 2.95 Å, Pt–Cs 2.5 per nm² at 3.08–3.74 Å, Se–Cs 8.3 per nm² at 3.31–4.21 Å", "structure": {"cell_A": [[7.789, 0.0, 0.0], [2.427, 15.387, 0.0], [0.0, 0.0, 50.4]], "symbols": "Cs O Cs Ag Ag O O Ag Ag Cs O Cs Cs O Cs Ag Ag O O Ag Ag Cs O Cs Cs O Cs Ag Ag O O Ag Ag Cs O Cs Cs O Cs Ag Ag O O Ag Ag Cs O Cs Cs O Cs Ag Ag O O Ag Ag Cs O Cs Cs O Cs Ag Ag O O Ag Ag Cs O Cs Cs O Cs Ag Ag O O Ag Ag Cs O Cs Cs O Cs Ag Ag O O Ag Ag Cs O Cs Pt Se Se Pt Pt Pt Se Se Pt Pt Se Se Pt Pt Pt Se Se Pt Pt Se Se Pt Pt Pt Se Se Pt Pt Se Se Pt Pt Pt Se Se Pt Pt Se Se Pt Pt Pt Se Se Pt Pt Se Se Pt Pt Pt Se Se Pt Pt Se Se Pt Pt Pt Se Se Pt Pt Se Se Pt Pt Pt Se Se Pt Pt Se Se Pt Pt Pt Se Se Pt Pt Se Se Pt Pt Pt Se Se Pt Pt Se Se Pt Pt Pt Se Se Pt Pt Se Se Pt Pt Pt Se Se Pt", "substrate_atoms": 96, "positions_from_the_learned_potential_A": [[4.31, 5.48, 6.73], [6.62, 5.73, 7.97], [2.63, 2.25, 8.44], [6.59, 7.63, 8.68], [8.55, 5.42, 8.52], [5.31, 1.82, 9.47], [2.7, 5.09, 9.17], [7.23, 1.5, 10.14], [2.63, 6.97, 10.02], [5.39, 4.53, 10.44], [1.36, 1.16, 10.83], [4.07, 0.83, 12.04], [1.53, 3.9, 11.97], [4.2, 3.57, 13.14], [0.26, 0.23, 13.61], [4.18, 5.48, 13.89], [6.08, 3.28, 13.89], [4.18, 7.38, 14.64], [7.96, 2.99, 14.65], [6.06, 7.09, 15.39], [7.95, 4.9, 15.4], [2.87, 2.45, 15.68], [7.94, 6.8, 16.15], [2.86, 6.47, 17.27], [6.85, 1.83, 17.28], [1.77, 1.5, 18.4], [6.84, 5.85, 18.86], [1.76, 3.4, 19.14], [3.65, 1.2, 19.15], [1.75, 5.31, 19.89], [5.53, 0.92, 19.91], [3.63, 5.02, 20.65], [5.52, 2.82, 20.66], [0.44, 0.37, 20.94], [5.51, 4.73, 21.4], [8.31, 4.48, 22.51], [5.67, 7.39, 22.58], [8.49, 7.13, 23.66], [4.42, 4.08, 24.44], [7.26, 1.42, 24.17], [2.59, 7.14, 24.51], [7.35, 3.32, 24.96], [4.49, 7.01, 25.29], [1.35, 2.87, 25.89], [2.89, 0.37, 26.33], [7.29, 5.93, 26.29], [3.14, 2.37, 26.67], [5.93, 1.81, 27.05], [5.53, 13.17, 6.73], [7.84, 13.43, 7.97], [3.84, 9.95, 8.44], [7.8, 15.33, 8.68], [9.76, 13.11, 8.52], [6.53, 9.51, 9.47], [3.91, 12.78, 9.17], [8.45, 9.19, 10.14], [3.85, 14.66, 10.02], [6.61, 12.23, 10.44], [2.57, 8.86, 10.83], [5.28, 8.53, 12.04], [2.74, 11.59, 11.97], [5.41, 11.26, 13.14], [1.48, 7.93, 13.61], [5.4, 13.17, 13.89], [7.29, 10.97, 13.89], [5.4, 15.07, 14.64], [9.17, 10.69, 14.65], [7.28, 14.79, 15.39], [9.17, 12.59, 15.4], [4.08, 10.14, 15.68], [9.16, 14.49, 16.15], [4.08, 14.16, 17.27], [8.06, 9.52, 17.28], [2.98, 9.19, 18.4], [8.05, 13.55, 18.86], [2.97, 11.1, 19.14], [4.86, 8.9, 19.15], [2.97, 13.0, 19.89], [6.74, 8.61, 19.91], [4.85, 12.71, 20.65], [6.74, 10.51, 20.66], [1.66, 8.06, 20.94], [6.73, 12.42, 21.4], [9.4, 12.13, 22.55], [6.78, 15.16, 22.68], [9.49, 14.84, 23.65], [5.39, 11.52, 23.95], [8.29, 9.07, 24.22], [3.51, 14.44, 24.53], [8.09, 10.97, 24.94], [5.34, 13.98, 25.3], [1.89, 10.48, 26.18], [3.59, 7.39, 27.16], [8.09, 13.5, 26.36], [3.33, 10.04, 27.51], [6.11, 9.63, 26.87], [8.68, 8.87, 43.67], [3.27, 8.85, 43.67], [8.84, 12.69, 43.55], [3.46, 10.72, 42.01], [8.67, 10.85, 41.94], [6.08, 10.77, 42.02], [8.48, 8.83, 40.47], [6.3, 12.69, 40.46], [8.66, 12.73, 40.1], [2.22, 8.87, 38.4], [5.57, 10.41, 38.1], [9.21, 11.16, 38.05], [3.94, 9.49, 36.49], [8.29, 8.19, 36.47], [7.4, 10.74, 36.46], [2.13, 9.08, 34.89], [8.32, 13.67, 34.85], [9.12, 11.37, 34.55], [2.68, 7.51, 32.84], [7.6, 11.35, 32.54], [2.85, 11.37, 32.41], [7.84, 13.26, 31.01], [2.68, 9.37, 30.97], [7.89, 9.5, 30.95], [2.44, 7.48, 29.4], [8.16, 11.36, 29.32], [2.77, 11.22, 29.06], [3.44, 12.71, 43.67], [5.82, 12.7, 43.67], [1.18, 1.15, 43.55], [6.02, 14.56, 42.01], [3.44, 14.7, 41.94], [8.63, 14.61, 42.02], [3.25, 12.68, 40.47], [6.42, 1.15, 40.46], [1.0, 1.19, 40.1], [4.77, 12.72, 38.4], [8.12, 14.26, 38.1], [3.98, 15.01, 38.05], [6.49, 13.34, 36.49], [3.05, 12.04, 36.47], [9.95, 14.59, 36.46], [4.68, 12.92, 34.89], [0.66, 2.13, 34.85], [3.88, 15.21, 34.55], [5.22, 11.39, 32.86], [10.17, 15.16, 32.46], [5.41, 15.31, 32.47], [7.94, 1.71, 30.92], [5.23, 13.32, 31.02], [2.66, 13.24, 30.81], [5.13, 11.48, 29.48], [2.86, 15.16, 29.2], [5.24, 15.21, 29.14], [3.57, 1.17, 43.67], [5.95, 1.16, 43.67], [3.73, 5.0, 43.55], [6.15, 3.02, 42.01], [3.56, 3.16, 41.94], [0.97, 3.07, 42.02], [3.38, 1.14, 40.47], [1.19, 5.0, 40.46], [3.55, 5.04, 40.1], [4.9, 1.18, 38.4], [0.46, 2.72, 38.1], [4.1, 3.47, 38.05], [6.62, 1.8, 36.49], [3.18, 0.5, 36.47], [2.29, 3.05, 36.46], [4.81, 1.38, 34.89], [3.21, 5.98, 34.85], [4.01, 3.67, 34.55], [7.8, 15.19, 32.87], [2.5, 3.65, 32.45], [5.55, 3.7, 32.52], [2.7, 5.56, 30.92], [5.35, 1.7, 31.06], [2.77, 1.81, 30.85], [7.6, 15.17, 29.54], [2.97, 3.69, 29.19], [5.33, 3.75, 29.36], [6.12, 5.02, 43.67], [8.5, 5.01, 43.67], [6.29, 8.84, 43.55], [8.7, 6.87, 42.01], [6.12, 7.0, 41.94], [3.52, 6.92, 42.02], [5.93, 4.99, 40.47], [3.74, 8.85, 40.46], [6.11, 8.88, 40.1], [7.45, 5.02, 38.4], [3.02, 6.56, 38.1], [6.66, 7.31, 38.05], [1.38, 5.64, 36.49], [5.73, 4.35, 36.47], [4.85, 6.9, 36.46], [7.36, 5.23, 34.89], [5.77, 9.82, 34.85], [6.56, 7.52, 34.55], [7.94, 3.62, 32.85], [5.04, 7.59, 32.53], [8.1, 7.54, 32.48], [5.28, 9.52, 30.97], [7.91, 5.52, 31.04], [5.32, 5.68, 31.05], [7.73, 3.69, 29.44], [5.5, 7.49, 29.38], [7.87, 7.51, 29.28]], "relaxed_positions_A": [[4.31, 5.48, 6.73], [6.62, 5.73, 7.97], [2.63, 2.25, 8.44], [6.59, 7.63, 8.68], [8.55, 5.42, 8.52], [5.31, 1.82, 9.47], [2.7, 5.09, 9.17], [7.23, 1.5, 10.14], [2.63, 6.97, 10.02], [5.39, 4.53, 10.44], [1.36, 1.16, 10.83], [4.07, 0.83, 12.04], [1.53, 3.9, 11.97], [4.2, 3.57, 13.14], [0.26, 0.23, 13.61], [4.18, 5.48, 13.89], [6.08, 3.28, 13.89], [4.18, 7.38, 14.64], [7.96, 2.99, 14.65], [6.06, 7.09, 15.39], [7.95, 4.9, 15.4], [2.87, 2.45, 15.68], [7.94, 6.8, 16.15], [2.86, 6.47, 17.27], [6.85, 1.83, 17.28], [1.77, 1.5, 18.4], [6.84, 5.85, 18.86], [1.76, 3.4, 19.14], [3.65, 1.2, 19.15], [1.75, 5.31, 19.89], [5.53, 0.92, 19.91], [3.63, 5.02, 20.65], [5.52, 2.82, 20.66], [0.44, 0.37, 20.94], [5.51, 4.73, 21.4], [8.29, 4.46, 22.47], [5.68, 7.41, 22.54], [8.48, 7.1, 23.64], [4.44, 4.06, 24.33], [7.25, 1.39, 24.17], [2.58, 7.09, 24.47], [7.33, 3.29, 24.95], [4.46, 7.05, 25.28], [1.37, 2.83, 25.8], [2.9, 0.36, 26.28], [7.26, 5.92, 26.2], [3.2, 2.37, 26.54], [5.93, 1.84, 27.02], [5.53, 13.17, 6.73], [7.84, 13.43, 7.97], [3.84, 9.95, 8.44], [7.8, 15.33, 8.68], [9.76, 13.11, 8.52], [6.53, 9.51, 9.47], [3.91, 12.78, 9.17], [8.45, 9.19, 10.14], [3.85, 14.66, 10.02], [6.61, 12.23, 10.44], [2.57, 8.86, 10.83], [5.28, 8.53, 12.04], [2.74, 11.59, 11.97], [5.41, 11.26, 13.14], [1.48, 7.93, 13.61], [5.4, 13.17, 13.89], [7.29, 10.97, 13.89], [5.4, 15.07, 14.64], [9.17, 10.69, 14.65], [7.28, 14.79, 15.39], [9.17, 12.59, 15.4], [4.08, 10.14, 15.68], [9.16, 14.49, 16.15], [4.08, 14.16, 17.27], [8.06, 9.52, 17.28], [2.98, 9.19, 18.4], [8.05, 13.55, 18.86], [2.97, 11.1, 19.14], [4.86, 8.9, 19.15], [2.97, 13.0, 19.89], [6.74, 8.61, 19.91], [4.85, 12.71, 20.65], [6.74, 10.51, 20.66], [1.66, 8.06, 20.94], [6.73, 12.42, 21.4], [9.39, 12.12, 22.53], [6.78, 15.18, 22.63], [9.48, 14.81, 23.66], [5.41, 11.53, 23.88], [8.31, 9.04, 24.24], [3.53, 14.41, 24.51], [8.13, 10.93, 24.98], [5.36, 13.94, 25.29], [1.89, 10.42, 26.26], [3.5, 7.54, 27.1], [8.13, 13.51, 26.26], [3.3, 9.98, 27.64], [6.08, 9.65, 26.82], [8.69, 8.87, 43.71], [3.28, 8.86, 43.71], [8.85, 12.7, 43.59], [3.48, 10.72, 42.05], [8.68, 10.86, 41.98], [6.09, 10.77, 42.06], [8.5, 8.84, 40.51], [6.31, 12.7, 40.5], [8.68, 12.74, 40.14], [2.23, 8.88, 38.44], [5.58, 10.42, 38.14], [9.22, 11.17, 38.09], [3.95, 9.5, 36.53], [8.3, 8.2, 36.51], [7.41, 10.75, 36.5], [2.14, 9.09, 34.93], [8.33, 13.68, 34.89], [9.13, 11.38, 34.59], [2.7, 7.5, 32.85], [7.63, 11.35, 32.55], [2.86, 11.37, 32.44], [7.84, 13.27, 31.02], [2.68, 9.36, 30.98], [7.89, 9.48, 30.97], [2.44, 7.48, 29.41], [8.14, 11.32, 29.3], [2.75, 11.28, 29.14], [3.46, 12.72, 43.71], [5.83, 12.71, 43.71], [1.19, 1.16, 43.59], [6.03, 14.57, 42.05], [3.45, 14.71, 41.98], [8.64, 14.62, 42.06], [3.26, 12.69, 40.51], [6.43, 1.16, 40.5], [1.01, 1.2, 40.14], [4.78, 12.72, 38.44], [8.14, 14.27, 38.14], [3.99, 15.02, 38.09], [6.5, 13.35, 36.53], [3.07, 12.05, 36.51], [9.97, 14.6, 36.5], [4.7, 12.93, 34.93], [0.67, 2.14, 34.89], [3.9, 15.22, 34.59], [5.24, 11.38, 32.85], [10.19, 15.19, 32.49], [5.42, 15.29, 32.53], [7.95, 1.74, 30.95], [5.23, 13.34, 31.05], [2.66, 13.26, 30.82], [5.13, 11.5, 29.48], [2.86, 15.19, 29.2], [5.24, 15.22, 29.18], [3.58, 1.18, 43.71], [5.96, 1.17, 43.71], [3.75, 5.01, 43.59], [6.16, 3.03, 42.05], [3.58, 3.17, 41.98], [0.98, 3.08, 42.06], [3.39, 1.15, 40.51], [1.2, 5.01, 40.5], [3.57, 5.05, 40.14], [4.91, 1.18, 38.44], [0.48, 2.73, 38.14], [4.12, 3.48, 38.09], [6.63, 1.81, 36.53], [3.19, 0.51, 36.51], [2.31, 3.06, 36.5], [4.82, 1.39, 34.93], [3.23, 5.99, 34.89], [4.02, 3.68, 34.59], [7.81, 15.18, 32.88], [2.52, 3.65, 32.49], [5.56, 3.69, 32.57], [2.7, 5.56, 30.95], [5.35, 1.71, 31.08], [2.78, 1.8, 30.9], [7.61, 15.19, 29.52], [2.95, 3.69, 29.22], [5.32, 3.75, 29.36], [6.14, 5.03, 43.71], [8.51, 5.02, 43.71], [6.3, 8.85, 43.59], [8.71, 6.88, 42.05], [6.13, 7.01, 41.98], [3.54, 6.93, 42.06], [5.94, 5.0, 40.51], [3.75, 8.86, 40.5], [6.12, 8.89, 40.14], [7.47, 5.03, 38.44], [3.03, 6.57, 38.14], [6.67, 7.32, 38.09], [1.4, 5.65, 36.53], [5.75, 4.36, 36.51], [4.86, 6.91, 36.5], [7.38, 5.24, 34.93], [5.78, 9.83, 34.89], [6.58, 7.53, 34.59], [7.94, 3.63, 32.87], [5.06, 7.57, 32.54], [8.1, 7.54, 32.54], [5.28, 9.51, 30.98], [7.9, 5.56, 31.08], [5.32, 5.66, 31.04], [7.73, 3.73, 29.45], [5.49, 7.48, 29.35], [7.87, 7.51, 29.31]], "largest_force_eV_per_A": 0.026}, "notes_on_the_results": {"warnings": ["CsAgO's bare levels, and so the dipole, are those of its partly filled plane, and may be far from a real surface's. So may the line-up, where the crystals hardly bond.", "The joined cell has rearranged, moving an atom of Ag in CsAgO by 1.7 Å, and another search could end elsewhere."]}, "run_times": ["structure search with the learned potential PET-MAD and D3 (204 atoms): 419 s on 16 vCPUs (AMD EPYC).", "r²SCAN+rVV10 potentials and edges of a bulk crystal in our DFT code (12 atoms): 8 s on 16 vCPUs (AMD EPYC).", "HSE06 band edges of a bulk crystal in our DFT code (12 atoms): 19 s on 16 vCPUs (AMD EPYC).", "r²SCAN+rVV10 relaxation of a slab in our DFT code, 5 runs (96 to 204 atoms): 177 to 2,062 s each on 16 vCPUs (Intel Xeon).", "r²SCAN+rVV10 single point of a slab in our DFT code, 5 runs (96 to 204 atoms): 117 to 1,392 s each on 16 vCPUs (Intel Xeon)."]}